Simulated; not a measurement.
{"series": "Light impurities in V, between the sites", "what_changes": "the guest", "about": "These values are gathered from the members' own records, and the series may have further members that aren't given here. A pair of members is compared in the methods that have both. The methods disagree on it if two put it in opposite orders, each by more than any stated margin, and it's otherwise too close to tell if one is within that margin. Signs are counted likewise. A percentage is null where the mean size is within the margin. Agreement between methods doesn't show that they're right.", "quantities": [{"quantity": "the static solution energy from the guest's element, in eV", "methods_and_checks": [{"for": ["H"], "about": "Calculated in VASP, in an ideal crystal, at r²SCAN's structures, which began from learned potentials' searches. The other methods are single points. A check against measurements of hydrogen in metals met our marks for the heats of solution, solubilities and vacancies' binding or dissociation energies."}, {"for": ["B", "C", "N", "O"], "about": "Calculated in VASP, in an ideal crystal, at r²SCAN's structures, which began from learned potentials' searches. The other methods are single points. A check against measurements of B, C, N or O in metals missed our marks for the heats of solution."}, {"for": ["F", "Cl"], "about": "Calculated in VASP, in an ideal crystal, at r²SCAN's structures, which began from learned potentials' searches. The other methods are single points. We found no sound measurement for this sort of guest and host, so these values are unchecked."}], "members": [{"member": "H", "note": "The guest's element is taken as H₂ gas. Its own record lists a doubt.", "r²SCAN": -0.46, "r²SCAN+rVV10": -0.5, "PBEsol": -0.51, "RPBE": -0.24}, {"member": "B", "note": "The guest's element is taken as α-rhombohedral B. Its own record lists a doubt.", "r²SCAN": 0.03, "r²SCAN+rVV10": 0.05, "PBEsol": 0.2, "RPBE": 0.15}, {"member": "C", "note": "The guest's element is taken as diamond, which is not its standard state. Its own record lists a doubt.", "r²SCAN": -1.25, "r²SCAN+rVV10": -1.24, "PBEsol": -1.04, "RPBE": -1.03}, {"member": "N", "note": "The guest's element is taken as N₂ gas. Its own record lists a doubt.", "r²SCAN": -3.27, "r²SCAN+rVV10": -3.41, "PBEsol": -3.24, "RPBE": -2.46}, {"member": "O", "note": "The guest's element is taken as O₂ gas. Its own record lists a doubt.", "r²SCAN": -4.79, "r²SCAN+rVV10": -4.92, "PBEsol": -4.57, "RPBE": -3.83}, {"member": "F", "note": "The guest's element is taken as F₂ gas. Its own record lists a doubt.", "r²SCAN": -2.51, "r²SCAN+rVV10": -2.59, "PBEsol": -2.04, "RPBE": -1.59}, {"member": "Cl", "note": "The guest's element is taken as Cl₂ gas. Its own record lists a doubt.", "r²SCAN+rVV10": 0.58, "PBEsol": 0.71, "RPBE": 1.44}]}, {"quantity": "the static migration barrier in the easiest direction, in eV", "methods_and_checks": [{"for": ["H"], "about": "Calculated in VASP, in an ideal crystal, at r²SCAN's structures, which began from learned potentials' searches. The other methods are single points. A check against measurements of hydrogen in metals missed our marks for the activation energies."}, {"for": ["B", "C", "N", "O"], "about": "Calculated in VASP, in an ideal crystal, at r²SCAN's structures, which began from learned potentials' searches. The other methods are single points. A check against measurements of B, C, N or O in metals missed our marks for the diffusivities."}, {"for": ["F", "Cl"], "about": "Calculated in VASP, in an ideal crystal, at r²SCAN's structures, which began from learned potentials' searches. The other methods are single points. We found no sound measurement for this sort of guest and host, so these values are unchecked."}], "members": [{"member": "H", "note": "Its own record lists a doubt.", "r²SCAN": 0.1, "r²SCAN+rVV10": 0.1, "PBEsol": 0.1, "RPBE": 0.1}, {"member": "B", "note": "Its own record lists a doubt.", "r²SCAN": 0.55, "r²SCAN+rVV10": 0.55, "PBEsol": 0.53, "RPBE": 0.55}, {"member": "C", "note": "Its own record lists a doubt.", "r²SCAN": 1.13, "r²SCAN+rVV10": 1.13, "PBEsol": 1.15, "RPBE": 1.14}, {"member": "N", "note": "Its own record lists a doubt.", "r²SCAN": 1.49, "r²SCAN+rVV10": 1.51, "PBEsol": 1.53, "RPBE": 1.4}, {"member": "O", "note": "Its own record lists a doubt.", "r²SCAN": 1.3, "r²SCAN+rVV10": 1.34, "PBEsol": 1.3, "RPBE": 1.12}, {"member": "F", "note": "Its own record lists a doubt.", "r²SCAN": 0.68, "r²SCAN+rVV10": 0.71, "PBEsol": 0.67, "RPBE": 0.54}, {"member": "Cl", "note": "Its own record lists a doubt.", "r²SCAN": 0.7, "r²SCAN+rVV10": 0.71, "PBEsol": 0.71, "RPBE": 0.67}], "agreement": {"margin": 0.03, "all methods": {"on_each_member's_sign": {"agree": 7, "disagree": 0}, "on_each_pair's_order": {"agree": 18, "disagree": 0, "too_close_to_tell": 3}}, "r²SCAN+rVV10 against r²SCAN": {"on_each_member's_sign": {"agree": 7, "disagree": 0}, "on_each_pair's_order": {"agree": 20, "disagree": 0, "too_close_to_tell": 1}, "mean_difference": 0.0143, "mean_absolute_difference_as_percent_of_the_mean_size": 1.7, "mean_absolute_difference_in_changes_between_members_as_percent_of_their_mean_size": 3.3}, "PBEsol against r²SCAN": {"on_each_member's_sign": {"agree": 7, "disagree": 0}, "on_each_pair's_order": {"agree": 20, "disagree": 0, "too_close_to_tell": 1}, "mean_difference": 0.00571, "mean_absolute_difference_as_percent_of_the_mean_size": 1.7, "mean_absolute_difference_in_changes_between_members_as_percent_of_their_mean_size": 4.1}, "RPBE against r²SCAN": {"on_each_member's_sign": {"agree": 7, "disagree": 0}, "on_each_pair's_order": {"agree": 18, "disagree": 0, "too_close_to_tell": 3}, "mean_difference": -0.0614, "mean_absolute_difference_as_percent_of_the_mean_size": 7.6, "mean_absolute_difference_in_changes_between_members_as_percent_of_their_mean_size": 15.4}}}, {"quantity": "log₁₀ of a lone interstitial's diffusivity in m²/s, in the fastest direction at 400 °C, by transition-state theory with the guest's own vibrations", "methods_and_checks": [{"for": ["H"], "about": "Calculated in VASP, in an ideal crystal, at r²SCAN's structures, which began from learned potentials' searches. The other methods are single points. A check against measurements of hydrogen in metals missed our marks for the activation energies."}, {"for": ["B", "C", "N", "O"], "about": "Calculated in VASP, in an ideal crystal, at r²SCAN's structures, which began from learned potentials' searches. The other methods are single points. A check against measurements of B, C, N or O in metals missed our marks for the diffusivities."}, {"for": ["F", "Cl"], "about": "Calculated in VASP, in an ideal crystal, at r²SCAN's structures, which began from learned potentials' searches. The other methods are single points. We found no sound measurement for this sort of guest and host, so these values are unchecked."}], "members": [{"member": "H", "note": "Its own record lists a doubt.", "r²SCAN": -7.4, "r²SCAN+rVV10": -7.4, "PBEsol": -7.3, "RPBE": -7.4}, {"member": "B", "note": "Its own record lists a doubt.", "r²SCAN": -10.1, "r²SCAN+rVV10": -10.1, "PBEsol": -10.1, "RPBE": -10.5}, {"member": "C", "note": "Its own record lists a doubt.", "r²SCAN": -15.0, "r²SCAN+rVV10": -15.0, "PBEsol": -15.2, "RPBE": -15.1}, {"member": "N", "note": "Its own record lists a doubt.", "r²SCAN": -17.7, "r²SCAN+rVV10": -17.9, "PBEsol": -18.0, "RPBE": -17.0}, {"member": "O", "note": "Its own record lists a doubt.", "r²SCAN": -16.4, "r²SCAN+rVV10": -16.7, "PBEsol": -16.4, "RPBE": -15.1}, {"member": "F", "note": "Its own record lists a doubt.", "r²SCAN": -12.2, "r²SCAN+rVV10": -12.5, "PBEsol": -12.1, "RPBE": -11.1}, {"member": "Cl", "note": "Its own record lists a doubt.", "r²SCAN": -12.0, "r²SCAN+rVV10": -12.1, "PBEsol": -12.1, "RPBE": -11.8}], "agreement": {"margin": 0.3, "all methods": {"on_each_member's_sign": {"agree": 7, "disagree": 0}, "on_each_pair's_order": {"agree": 19, "disagree": 1, "too_close_to_tell": 1}}, "r²SCAN+rVV10 against r²SCAN": {"on_each_member's_sign": {"agree": 7, "disagree": 0}, "on_each_pair's_order": {"agree": 20, "disagree": 0, "too_close_to_tell": 1}, "mean_difference": -0.129, "mean_absolute_difference_as_percent_of_the_mean_size": 1.0, "mean_absolute_difference_in_changes_between_members_as_percent_of_their_mean_size": 3.7}, "PBEsol against r²SCAN": {"on_each_member's_sign": {"agree": 7, "disagree": 0}, "on_each_pair's_order": {"agree": 20, "disagree": 0, "too_close_to_tell": 1}, "mean_difference": -0.0571, "mean_absolute_difference_as_percent_of_the_mean_size": 0.9, "mean_absolute_difference_in_changes_between_members_as_percent_of_their_mean_size": 4.1}, "RPBE against r²SCAN": {"on_each_member's_sign": {"agree": 7, "disagree": 0}, "on_each_pair's_order": {"agree": 19, "disagree": 0, "too_close_to_tell": 2}, "mean_difference": 0.4, "mean_absolute_difference_as_percent_of_the_mean_size": 4.2, "mean_absolute_difference_in_changes_between_members_as_percent_of_their_mean_size": 17.6}}}]}